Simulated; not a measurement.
{"formula": "YMn2Al9", "space_group": "P6/mmm", "property": "orbital make-up of the electronic states", "method": {"name": "r²SCAN, with Löwdin's projections of the states", "program": "our DFT code", "known_error": "In our tests on 61 crystals, our DFT code and VASP agreed within 0.05 eV on a centre and 1 point on a share nine times in ten, but another choice of orbitals often changes a share by 10 to 60% of itself, and typically moves a centre by 0.1 eV, or by 0.3 for an early metal's d and 0.7 for a metal's p."}, "notes": ["Our DFT code projects the states on free atoms' orbitals, made orthogonal by Löwdin's method, and our own script averages over energy, so counts and shares are approximate.", "The remaining notes are on the crystal's structure and ground state.", "r²SCAN can give a metal moments that are too large, or that the real one lacks, and can choose the wrong order."], "caution": "The crystal's structure or ground state is in some doubt; see the notes after the results.", "values": {"filled_shells": null, "shares_at_the_fermi_level_percent": null}, "structure": {"cell": {"a": 8.657, "c": 3.021}, "sites": [["Y", "1a", 0, 0, 0], ["Mn", "2c", "1/3", "2/3", 0], ["Al", "3f", 0.5, 0, 0], ["Al", "6m", 0.1883, 0.3766, 0.5]], "relaxed_in": "r²SCAN", "starting_structure": "a guess, made by putting other elements into a structure that a learned potential had relaxed, and scaling its cell"}, "ground_state": {"method": "r²SCAN", "program": "our DFT code", "energy_above_hull_meV_per_atom": 125, "magnetic_order": "ferrimagnetic", "kind_of_order_is_decided_in_this_method": false}, "notes_on_the_results": {"notes": ["A run for this analysis departs from the ground state's: a moment differs by 0.17 μB. So one of the two isn't converged, or they are in different states. For that reason its figures, which follow, don't count as the crystal's values. Filled states per atom, of the shells that this analysis covers, with their centre, and in brackets their mean energies around the 10% and the 90% mark: Y 4d, 2.3 electrons at −2.21 eV (−5.73 to −0.23); Mn 3d, 6.0 electrons at −2.29 eV (−4.00 to −0.69); Al 3p, 2.2 electrons at −4.03 eV (−8.27 to −0.98). Energies are from the Fermi level, and states are counted down to −12 eV, or −17 for Y 4d and Al 3p. A shell may have gaps between its marks, and a little weight in a distant band can pull either one far out. The d shell of Y is wide enough to take in part of its neighbours' states, so its count can be too high.", "A run for this analysis departs from the ground state's: a moment differs by 0.17 μB. So one of the two isn't converged, or they are in different states. For that reason its figures, which follow, don't count as the crystal's values. States at the Fermi level, per eV and per atom of each element: Y 4d 0.887, Mn 3d 0.563 and Al 3p 0.142. So the states there are 22% Y 4d, 28% Mn 3d, 31% Al 3p and 19% in other orbitals. The d shell of Y is wide enough to take in part of its neighbours' states, so its share can be too high. All the states, of both spins, per eV and atom: 0.341 at the Fermi level. Below it they average 0.352 over 0.3 eV and 0.473 over 1.5 eV, and above it 0.404 and 0.591. Within 1.5 eV of the Fermi level, and averaged over about 0.1 eV, that density is highest (0.83) at +1.15 eV. It is lowest (0.34) at −0.30 eV.", "The remaining notes are on the crystal's structure and ground state.", "The crystal's relaxation moved far from the starting structure.", "The magnetic order is undecided, since the runs disagree on how the lowest states rank."]}, "run_times": {"this_property": ["Our DFT code, r²SCAN single point with density of states, 2 runs (24 atoms, 880-point k-mesh for the density of states, spin-polarised): 2.4 min (144 k-points) and 3.1 min (504 k-points) on 16 vCPUs (AMD EPYC)."]}}